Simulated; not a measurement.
{"property": "cleavage with guests", "host": "GaN", "host_structure": "wurtzite", "plane": "(1 0 -1 0)", "guest": "Mg on Ga sites", "coverage": "1.51 per nm², which is 1 in 4 of the plane's own cells", "series": ["The cleavage of wurtzite GaN on (1 0 -1 0), with guests on Ga sites, 1 in 4 cells", "The cleavage of wurtzite GaN on (1 0 -1 0), with Mg on Ga sites"], "definition": "The guests lie in an ordered sheet at the cut. The work of separation is the energy to part the crystal at a cut, per unit area, and so is the sum of the two new faces' energies. The rigid one moves the two sides apart with no atom relaxed, and the traction is its slope with the opening. The relaxed work's change for each guest is the guest's energy on the new face less that in the crystal, which is the segregation energy in Rice and Wang's theory of embrittlement. A negative one weakens the crystal. The number of guests is fixed, as in a fast fracture, and every cell is neutral. The relaxed work takes them from their lowest form in the crystal to their lowest on a face, and the rigid one parts the crystal as it has relaxed around them. The rigid values are those of one cut. The cut one layer further along, or one that leaves the guests on the other half, can be weaker. Other defects of the same atoms in the crystal, such as an interstitial guest beside a vacancy, weren't searched, and may be lower. The z axis is the plane's normal, so a slab's upper face is (1 0 -1 0).", "method": "r²SCAN in VASP 6.6.1 (a patched build), on 64 sites that are 11.0 Å thick, in a cell of 8.22 × 8.22 Å at 78°, with about 12.5 Å of vacuum once they're apart. The learned potential PET-MAD ranked the plane's cuts, of which r²SCAN's lowest was taken, and searched the clean faces for a reconstruction in this cell. It then relaxed the guest from the faces' outermost Ga sites, and from each sort of Ga site in the crystal, in 59 relaxations. r²SCAN relaxed the lowest forms, and every value and structure here is DFT's. In the crystal the plane's lattice and the cell's lean were held, and its height relaxed on the coarser mesh, so the traction at no opening isn't quite zero. Moments were tried with the guest in the crystal and on a face. Proposed forms in which a layer peels off were left out, since in a metastable crystal they begin another phase. So were clean faces on which the search's heat or hard shakes had put an atom on another element's site, or sunk one metal below another, which takes diffusion. The slab's middle, with 16 of its atoms, was held as in the crystal. The rest was relaxed on 8 k-points, and the energy is on 15 k-points, with Gaussian smearing of 0.1 eV and, where its faces differ, a dipole correction. A relaxation had that only if the slab has a gap and its two vacuum levels differ by over 1 eV. The closed cell has the same points in the plane, and its cut was opened by lengthening its third vector, with fewer points along that as it opens. All values are from plane waves to 600 eV and the PAW datasets Ga_h, N_GW_new and Mg. Stresses were corrected for the basis's Pulay stress. Moments, parallel on each face, were tried on the atoms that lose bonds, in the rigid cut and in any low slab with a gap under 0.6 eV. A magnetic state is given if it's over 4 meV lower, so where moments are just setting in, a traction can be too high by a few per cent of the peak. PBEsol and r²SCAN+rVV10 repeated the key energies, and the traction at r²SCAN's peak, as single points on its structures, strained to their own lattices, but for r²SCAN+rVV10, which is on r²SCAN's. HSE06 repeated the relaxed work on the unstrained structures and 4 k-points, with r²SCAN's change to the finer mesh added. The other functionals had the starting moments of r²SCAN's magnetic states, and tried no others. But where the guest's odd electron had no moment, HSE06 was also run with the cell's moment held at 1 μB, and the lower state is given. Holding it raised the closed cell by 0.04 eV. Bader's charges are from critic2. Neighbours are listed out to 2.38 Å, or to 1.22 times the nearest one's distance if that is more, and gaps are those on the k-mesh. There is no spin–orbit coupling, zero-point motion or temperature.", "known_errors": "Values of this sort haven't been checked against measurements. In a few tests, a finer k-mesh, a thicker slab or single points in a second code, our DFT code, moved a guest's change in the relaxed work by about 0.01 eV, or under 1% of its cell's work. A harder search of 9 random cases moved none by over 0.01 eV. Those forms are included, but a face, or a guest on a site, may have a lower one too. The changes in the rigid work and the traction depend far more on the guest's form, and on how it lies to the cut: with N in AlN, two equally low forms give the first as 0.0 and −1.0 eV. ", "change_in_the_relaxed_work_eV_per_guest": {"r2SCAN": -1.1, "PBEsol": -0.76, "r2SCAN+rVV10": -1.15, "HSE06": -1.6}, "agreement_on_that_change": "The methods agree on the sign. They span 0.84 eV, or 73% of their mean size.", "change_in_the_relaxed_work_percent": {"r2SCAN": -7.2, "PBEsol": -5.2, "r2SCAN+rVV10": -6.8, "HSE06": -10.8}, "change_in_the_rigid_work_eV_per_guest": {"r2SCAN": -1.36, "PBEsol": -1.11, "r2SCAN+rVV10": -1.41}, "change_in_the_peak_traction_percent": {"r2SCAN": -6.0, "PBEsol": -5.9, "r2SCAN+rVV10": -5.5}, "agreement_on_the_traction's_change": "The methods agree on the sign. They span 0.5 percentage points, or 9% of their mean size.", "relaxed_work_of_separation_J_per_m2": {"with_guests": {"r2SCAN": 3.45, "PBEsol": 3.36, "r2SCAN+rVV10": 3.85, "HSE06": 3.2}, "clean": {"r2SCAN": 3.71, "PBEsol": 3.55, "r2SCAN+rVV10": 4.13, "HSE06": 3.58}}, "peak_traction_GPa": {"with_guests": {"r2SCAN": 35.1, "PBEsol": 33.9, "r2SCAN+rVV10": 36.4}, "clean": {"r2SCAN": 37.4, "PBEsol": 36.0, "r2SCAN+rVV10": 38.6}}, "cut": {"bonds_broken_in_the_cell": "8 Ga–N of 1.95 Å", "outermost_atoms": "4 Ga + 4 N on both faces", "gap_between_its_atomic_planes_ang": 1.84}, "perfect_crystal_r2SCAN": {"space_group": "P6_3mc (186)", "conventional_cell_to_which_the_indices_refer": {"a_ang": 3.187, "c_ang": 5.192, "gamma": 120.0}, "gap_eV": 2.31, "atoms": [{"element": "Ga", "neighbours_ang": "4 N at 1.950", "bader_charge_e": 1.63}, {"element": "N", "neighbours_ang": "4 Ga at 1.950", "bader_charge_e": -1.63}]}, "guest_in_the_crystal_r2SCAN": {"distance_from_the_cut's_middle_ang": 0.92, "neighbours_ang": "4 N at 2.039", "bader_charge_e": 1.62, "expansion_along_the_normal_ang": 0.02, "gap_eV": 0.0, "starts_on_the_coarser_mesh": [{"start": "one of the search's", "ended": "as the one given"}, {"start": "a shake of the best", "energy_eV": 0.0}], "structure": {"cell_ang": [[6.375, -5.192, 0.0], [6.375, 5.192, 0.0], [0.0, 0.0, 11.066]], "atoms_ang": ["Ga 0.000 -0.003 0.907", "N 0.000 -1.970 0.929", "Ga 1.597 -2.596 1.841", "N 1.601 -4.546 1.851", "Ga 1.593 0.000 3.689", "N 1.591 -1.956 3.685", "Ga 3.181 -2.599 4.608", "N 3.187 -4.554 4.612", "Ga 3.187 -0.002 6.457", "N 3.177 -1.956 6.438", "Ga 4.771 -2.591 7.382", "N 4.778 -4.554 7.379", "Ga 4.769 -0.009 9.215", "N 4.708 -1.926 9.173", "N 6.375 -4.623 10.147", "Ga 3.185 0.001 0.922", "N 3.188 -1.956 0.921", "Ga 4.791 -2.591 1.849", "N 4.782 -4.554 1.850", "Ga 4.779 -0.004 3.689", "N 4.772 -1.958 3.703", "Ga 6.375 -2.595 4.612", "N 6.375 -4.552 4.614", "Ga 6.375 -0.002 6.456", "N 6.375 -1.959 6.453", "Ga 7.979 -2.591 7.382", "N 7.971 -4.554 7.379", "Ga 7.980 -0.009 9.215", "N 8.042 -1.926 9.173", "Ga 9.557 -2.591 10.131", "N 9.558 -4.547 10.149", "Ga 6.375 -0.011 0.937", "N 6.375 -1.928 1.011", "Ga 7.958 -2.591 1.849", "N 7.967 -4.554 1.850", "Ga 7.970 -0.004 3.689", "N 7.978 -1.958 3.703", "Ga 9.568 -2.599 4.608", "N 9.562 -4.554 4.612", "Ga 9.563 -0.002 6.457", "N 9.572 -1.956 6.438", "Ga 11.156 -2.594 7.374", "N 11.157 -4.546 7.370", "Ga 11.168 -0.006 9.232", "N 11.165 -1.970 9.215", "Ga 12.750 -2.601 10.147", "N 12.750 -4.563 10.148", "Ga 9.564 0.001 0.922", "N 9.562 -1.956 0.921", "Ga 11.152 -2.596 1.841", "N 11.149 -4.546 1.851", "Ga 11.157 0.000 3.689", "N 11.159 -1.956 3.685", "Ga 12.750 -2.597 4.607", "N 12.750 -4.554 4.610", "Ga 12.750 0.003 6.461", "N 12.750 -1.954 6.448", "Ga 14.343 -2.594 7.374", "N 14.342 -4.546 7.370", "Ga 14.331 -0.006 9.232", "N 14.334 -1.970 9.215", "Ga 15.942 -2.591 10.131", "N 15.941 -4.547 10.149", "Mg 6.375 -2.578 10.146"]}}, "guest_on_a_face_r2SCAN": {"face": "upper", "height_over_the_host's_outermost_atom_ang": 0.03, "neighbours_ang": "2 N at 1.988, 1 N at 2.019", "bader_charge_e": 1.63, "moment_muB": 0.0, "slab_gap_eV": 0.98, "ionisation_energy_of_the_highest_filled_level_which_may_be_a_surface_state_eV": {"upper_face": 5.11, "lower_face": 5.84}, "moment_muB_per_cell": 1.0, "starts_on_the_coarser_mesh": [{"start": "one of the search's", "energy_eV": 0.53, "face": "upper", "height_over_the_host's_outermost_atom_ang": 0.04, "neighbours_ang": "1 N at 1.974, 2 N at 2.002"}, {"start": "one of the search's", "energy_eV": 1.3, "face": "upper", "height_over_the_host's_outermost_atom_ang": -0.85, "neighbours_ang": "3 N at 2.006, 1 N at 2.137"}, {"start": "a trial of moments", "ended": "as the one given"}, {"start": "a trial of moments", "energy_eV": 1.21, "face": "upper", "height_over_the_host's_outermost_atom_ang": -0.81, "neighbours_ang": "3 N at 1.997, 1 N at 2.136", "moment_muB": 0.01}, {"start": "a shake of the best", "energy_eV": 0.0}], "structure": {"cell_ang": [[6.375, -5.192, 0.0], [6.375, 5.192, 0.0], [0.0, 0.0, 21.7]], "atoms_ang": ["Ga 0.000 -0.175 6.528", "N 0.000 -1.970 6.280", "Ga 1.593 -2.590 7.080", "N 1.594 -4.541 7.157", "Ga 1.594 -0.028 9.058", "N 1.593 -1.972 9.020", "Ga 3.187 -2.597 9.930", "N 3.187 -4.552 9.930", "Ga 3.187 -0.001 11.771", "N 3.187 -1.956 11.771", "Ga 4.791 -2.604 12.683", "N 4.789 -4.566 12.689", "Ga 4.749 -0.022 14.590", "N 4.717 -1.939 14.521", "N 6.375 -4.515 15.325", "Ga 3.187 -0.174 6.529", "N 3.187 -1.969 6.281", "Ga 4.781 -2.589 7.080", "N 4.781 -4.541 7.155", "Ga 4.782 -0.029 9.061", "N 4.781 -1.973 9.020", "Ga 6.375 -2.597 9.930", "N 6.375 -4.552 9.930", "Ga 6.375 -0.001 11.771", "N 6.375 -1.956 11.771", "Ga 7.959 -2.604 12.683", "N 7.960 -4.566 12.689", "Ga 8.000 -0.022 14.590", "N 8.032 -1.939 14.521", "Ga 9.570 -2.775 15.151", "N 9.557 -4.571 15.438", "Ga 6.375 -0.174 6.531", "N 6.375 -1.969 6.281", "Ga 7.968 -2.589 7.080", "N 7.968 -4.541 7.155", "Ga 7.968 -0.029 9.061", "N 7.969 -1.973 9.020", "Ga 9.562 -2.597 9.930", "N 9.562 -4.552 9.930", "Ga 9.562 -0.001 11.771", "N 9.562 -1.956 11.771", "Ga 11.154 -2.617 12.638", "N 11.153 -4.557 12.671", "Ga 11.126 -0.015 14.587", "N 11.185 -1.967 14.556", "Ga 12.749 -2.845 15.168", "N 12.749 -4.649 15.416", "Ga 9.562 -0.174 6.529", "N 9.562 -1.969 6.281", "Ga 11.156 -2.590 7.080", "N 11.155 -4.541 7.157", "Ga 11.155 -0.028 9.058", "N 11.157 -1.972 9.020", "Ga 12.749 -2.597 9.930", "N 12.749 -4.552 9.930", "Ga 12.749 -0.001 11.771", "N 12.749 -1.956 11.771", "Ga 14.345 -2.617 12.638", "N 14.346 -4.557 12.671", "Ga 14.373 -0.015 14.587", "N 14.314 -1.967 14.556", "Ga 15.929 -2.775 15.151", "N 15.942 -4.571 15.438", "Mg 6.375 -2.502 15.464"]}}, "clean_slab_r2SCAN": {"slab_gap_eV": 1.92, "ionisation_energy_of_the_highest_filled_level_which_may_be_a_surface_state_eV": 5.81, "largest_move_from_the_crystal's_sites_ang": 0.32}, "rigid_opening_with_guests_r2SCAN": {"columns": ["opening_ang", "energy_J_per_m2", "traction_GPa", "gap_eV", "largest_moment_muB"], "rows": ["0 | 0.0 | 0.12 | 0.0 | –", "0.25 | 0.467 | 30.7 | 0.0 | –", "0.45 | 1.141 | 35.1 | 0.0 | –", "0.65 | 1.824 | 33.2 | 0.0 | –", "0.9 | 2.567 | 26.4 | 0.0 | 0.17", "1.4 | 3.538 | 13.7 | 0.0 | 0.45", "2.2 | 4.167 | 4.25 | 0.21 | 0.56", "apart | 4.448 | – | 0.22 | 0.57"]}, "rigid_opening_clean_r2SCAN": {"columns": ["opening_ang", "energy_J_per_m2", "traction_GPa", "gap_eV"], "rows": ["0 | 0.0 | 0.19 | 2.31", "0.25 | 0.491 | 32.5 | 2.12", "0.45 | 1.204 | 37.4 | 1.92", "0.65 | 1.931 | 35.0 | 1.71", "0.9 | 2.73 | 28.5 | 1.45", "1.4 | 3.792 | 15.0 | 1.02", "2.2 | 4.479 | 4.8 | 0.72", "apart | 4.778 | – | 0.74"]}, "run_times": ["r²SCAN relaxation of the crystal, in VASP (4 atoms): 266 s on 16 vCPUs (AMD EPYC).", "a search of cuts and their faces on the learned potential PET-MAD (16 atoms): 116 s on 16 vCPUs (AMD EPYC).", "r²SCAN relaxation of a slab, in VASP (16 atoms): 957 s on 16 vCPUs (AMD EPYC).", "r²SCAN relaxation of a slab, from a shake, in VASP (16 atoms): 682 s on 16 vCPUs (AMD EPYC).", "a search of faces in a wider cell on the learned potential PET-MAD (64 atoms): 796 s on 16 vCPUs (AMD EPYC).", "r²SCAN relaxation of a slab, in VASP, 5 runs (64 atoms): 1,325 to 5,916 s each on 32 vCPUs (AMD EPYC).", "r²SCAN relaxation of a slab, from a shake, in VASP, 2 runs (64 atoms): 5,684 to 7,884 s each on 32 vCPUs (AMD EPYC).", "a search of a guest's sites on the learned potential PET-MAD (64 atoms): 306 s on 16 vCPUs (AMD EPYC).", "r²SCAN single point of the closed cell, in VASP, 5 runs (64 atoms): 371 to 3,521 s each on 32 vCPUs (AMD EPYC, Intel Xeon).", "r²SCAN single point of a slab, in VASP, 6 runs (64 atoms): 1,349 to 13,593 s each on 32 vCPUs (AMD EPYC, Intel Xeon).", "r²SCAN single point of a partly opened cut, in VASP, 12 runs (64 atoms): 931 to 6,347 s each on 32 vCPUs (AMD EPYC, Intel Xeon).", "PBEsol relaxation of the crystal, in VASP (4 atoms): 34 s on 16 vCPUs (AMD EPYC).", "PBEsol single point of the closed cell, in VASP, 2 runs (64 atoms): 617 to 658 s each on 32 vCPUs (AMD EPYC).", "PBEsol single point of a slab, in VASP, 5 runs (64 atoms): 1,044 to 2,931 s each on 32 vCPUs (AMD EPYC, Intel Xeon).", "PBEsol single point of a partly opened cut, in VASP, 2 runs (64 atoms): 614 to 857 s each on 32 vCPUs (AMD EPYC).", "r²SCAN+rVV10 single point of the closed cell, in VASP, 2 runs (64 atoms): 1,183 to 2,764 s each on 32 vCPUs (AMD EPYC, Intel Xeon).", "r²SCAN+rVV10 single point of a slab, in VASP, 4 runs (64 atoms): 1,398 to 4,149 s each on 32 vCPUs (AMD EPYC).", "r²SCAN+rVV10 single point of a partly opened cut, in VASP, 2 runs (64 atoms): 1,674 to 3,450 s each on 32 vCPUs (Intel Xeon).", "HSE06 single point of the closed cell, in VASP, 3 runs (64 atoms): 3,722 to 10,389 s each on 32 vCPUs (AMD EPYC).", "HSE06 single point of a slab, in VASP, 2 runs (64 atoms): 10,898 to 11,310 s each on 32 vCPUs (AMD EPYC, Intel Xeon).", "r²SCAN trial of moments, in VASP, 2 runs (64 atoms): 2,359 to 4,127 s each on 32 vCPUs (AMD EPYC, Intel Xeon).", "r²SCAN relaxation of the crystal with its guest, in VASP (64 atoms): 2,383 s on 32 vCPUs (AMD EPYC).", "r²SCAN relaxation of the crystal with its guest, from a shake, in VASP (64 atoms): 4,172 s on 32 vCPUs (AMD EPYC)."]}